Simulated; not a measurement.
{"material": "Fm-3m Ni(111) on R-3 Y₆WO₁₂(10-11)", "family": "metals on semiconductors and insulators", "design": {"substrate": "Y6WO12", "film": "Ni", "fit": 1}, "method": "One abrupt interface between two stoichiometric slabs in vacuum, at 0 K, with the film strained to the substrate. Indices are on the axes of each space group's standard setting. Each crystal was relaxed beforehand in r²SCAN+rVV10 in VASP. The learned potential PET-MAD ranked its faces and endings, and with D3 chose the arrangement, and but for magnetic metals and some other magnets set the film's thinning and inner displacements and each slab's far face, which DFT holds as they are. r²SCAN+rVV10 in our DFT code (PAW, 480 eV, dipole correction) relaxed up to 6 Å on each side of the interface, and the same atoms of each slab alone, for up to three pairs of endings. The values are those of the pair with the highest work of separation less the cost of its two cuts, which is the potential's less what the bare slabs gain in DFT. Band edges are those of the unstrained bulk crystals in HSE06, plus any spin–orbit shift from r²SCAN in VASP, lined up by the atoms' potentials in each slab's middle, and followed to the interface along any field there.", "check_against_measurements": {"summary": "The barriers were compared with published measurements on 249 pairs, whatever face was measured and with a pair's two barriers related by its measured gap, and were 0.45 eV off for electrons and 0.53 for holes (root mean square), with the largest misses on wide gaps. Their differences between two substrates under one metal beat predicting none, though for electrons only narrowly without the gaps of over 5 eV, but those between two metals on one substrate didn't: they were 0.44 eV off against 0.38, though 70% of those measured at 0.2 eV or more had the right sign. The works were compared with those of 62 pairs, mostly from liquid drops on ceramics or glass and then raised by 28% (the median by which the solid metals' calculated surface energies exceed their liquids' measured surface tensions), and were 0.76 J/m² too high on average, most of all on nitrides, SiC and diamond, and their differences were worse than predicting none (1.04 against 0.54 J/m²). The dipole is unchecked. Where two metals' barriers were calculated to differ by 0.65 eV or more, the measured difference was typically a third of that, so a ranking of metals is the calculation's, and may not hold in real contacts. The 25 electron barriers that were calculated at 0.6 eV or less, with 1.5 eV or more for holes, were 0.5 eV too low on average. About a fifth of the library was added after this comparison: most of its magnets, ordered alloys and semimetals, every crystal of over 24 atoms, and those with Pr, Nd or a noble gas. Eleven electron barriers with those metals, seven of them Cr's, were then 0.77 eV off, or 0.43 without Cr on BN, which was 2.2 eV too low. Three more were stopped unfinished.", "properties": {"electron barrier": {"bar": "missed, with an error in a change of substrate of 0.63 eV, against a bar of 0.40 and 1.31 for predicting no change", "least_change_taken_as_resolved": "0.65 eV"}, "hole barrier": {"bar": "missed, with an error in a change of substrate of 0.80 eV, against a bar of 0.40 and 1.71 for predicting no change", "least_change_taken_as_resolved": "0.8 eV"}}, "failed": {"a barrier's change between two metals on one substrate": "an error of 0.44 eV, against a bar of 0.40 and 0.38 for predicting no change", "work of separation": "an error in a change of 1.04 J/m², against a bar of 0.45 and 0.54 for predicting no change"}}, "known_limit": "Against measurements of liquid metals on crystals with a gap, this method's works of separation did worse than predicting no change. They are those of ideal, clean faces, and can be many times the measured ones, above all on diamond, SiC and nitrides.", "warnings": ["Nothing tests how far the two crystals would react in time, or whether this interface could be grown. Other faces, endings or oxygen contents can give very different values."], "substrate": {"formula": "Y6WO12", "space_group": "R-3", "lattice_lengths_A": [9.737, 9.737, 9.293], "face": "(10-11)", "cells_in_the_ending": 1, "outer_planes_before_relaxing": "YO₂, YO at 0.8 Å, YO at 1.7 Å, O₂ at 2.4 Å", "on_the_relaxed_bare_face": "each element's outermost atom lies at a depth of 0.0 Å for O, 0.3 Å for Y and 2.6 Å for W", "hse06_gap_eV": 4.42, "r2scan_rvv10_gap_without_spin_orbit_coupling_eV": 3.46, "spin_orbit_coupling_included": true, "bare_ionisation_energy_eV": 7.17, "bare_electron_affinity_eV": 2.76}, "film": {"formula": "Ni", "space_group": "Fm-3m", "lattice_lengths_A": [3.469, 3.469, 3.469], "face": "(111)", "cells_in_the_ending": 1, "outer_planes_before_relaxing": "Ni, Ni at 2.0 Å", "note": "The lattice lengths are the unstrained crystal's, and the bare levels the strained film's.", "bare_work_function_eV": 5.04}, "fit": "8 cells of Ni(111) on 1 of Y₆WO₁₂(10-11), with [3-2-1] along [1-10-1], in 40.7 Å² and 105 atoms; the film is strained by −0.8% and −1.6% in the plane and +1.3% along its normal", "values": {"electron_barrier_eV": 0.69, "hole_barrier_eV": 3.73, "work_of_separation_J_per_m2": 1.59, "shortest_distance_across_A": 2.0, "interface_dipole_eV": 1.6}, "standard_errors": {}, "definitions": {"electron_barrier_eV": "The substrate's conduction edge less the Fermi level.", "hole_barrier_eV": "The Fermi level less the substrate's valence edge.", "work_of_separation_J_per_m2": "The energy to part the interface into two relaxed slabs, with the film still strained.", "shortest_distance_across_A": "The shortest distance between an atom of the substrate and one of the film.", "interface_dipole_eV": "How far joining raises the film's levels against the substrate's, from where a common vacuum level puts them."}, "search": ["the learned potential PET-MAD, with D3's dispersion, relaxed 48 placings of 3 pairs of endings, and has a work of separation of 1.63 J/m² for this one", "Y₆WO₁₂ ends, before relaxing and in one cell of its face, in YO₂, YO at 0.8 Å, YO at 1.7 Å, O₂ at 2.4 Å", "in the search, ferromagnetic Ni kept its bulk's structure throughout"], "other_endings": ["in the same DFT with Y₆WO₁₂ ending in YO, O₂ at 0.8 Å, WO at 1.2 Å, O at 1.6 Å, which ranks 0.16 J/m² behind: electron barrier 1.07 eV, hole barrier 3.35 eV, dipole +1.07 eV and work of separation 1.58 J/m², with a bare ionisation energy of 7.32 eV for Y₆WO₁₂ and Ni–O nearest across (its joined cell's furthest atom, of Y, moved 0.42 Å)", "in the same DFT with Y₆WO₁₂ ending in YO, YO₂ at 0.7 Å, YO₂ at 1.8 Å, YO at 2.5 Å, which ranks 0.23 J/m² behind: electron barrier 1.40 eV, hole barrier 3.02 eV, dipole +2.78 eV and work of separation 1.51 J/m², with a bare ionisation energy of 5.28 eV for Y₆WO₁₂ and Ni–O nearest across (its joined cell's furthest atom, of O, moved 1.00 Å)"], "bonding": "shortest distance across 2.00 Å (Ni–O, the film's atom first); contacts within 1.17 times their covalent radii and 0.7 Å of both atoms' shortest: Ni–O 7.4 per nm² at 2.00–2.01 Å, Ni–Y 12.3 per nm² at 2.62–3.52 Å", "structure": {"cell_A": [[6.418, 0.0, 0.0], [-0.967, 6.345, 0.0], [0.0, 0.0, 43.2]], "symbols": "O O Y Y O O Y O O W O O Y O O Y Y O O O O Y Y O O Y O O W O O Y O O Y Y O O O O Y Y O O Y O O W O O Y O O Y Y O O Ni Ni Ni Ni Ni Ni Ni Ni Ni Ni Ni Ni Ni Ni Ni Ni Ni Ni Ni Ni Ni Ni Ni Ni Ni Ni Ni Ni Ni Ni Ni Ni Ni Ni Ni Ni Ni Ni Ni Ni Ni Ni Ni Ni Ni Ni Ni Ni", "substrate_atoms": 57, "positions_from_the_learned_potential_A": [[4.35, 0.91, 6.73], [0.57, 2.7, 6.85], [2.61, 1.9, 7.12], [0.8, 4.57, 7.77], [3.01, 4.14, 7.6], [1.37, 0.31, 8.04], [5.76, 1.41, 8.19], [5.44, 3.82, 8.96], [3.28, 2.22, 9.28], [3.62, 4.14, 9.39], [3.79, 6.0, 9.56], [1.66, 4.47, 9.83], [2.2, 0.44, 10.27], [0.28, 1.54, 10.36], [4.1, 3.99, 11.24], [0.05, 3.51, 11.3], [5.48, 0.18, 11.77], [0.1, 5.68, 11.89], [3.37, 0.83, 12.04], [5.6, 2.14, 12.89], [1.49, 3.64, 13.04], [3.49, 2.79, 13.16], [1.55, 5.78, 13.63], [3.92, 5.35, 13.74], [2.24, 1.42, 14.48], [0.32, 2.59, 14.69], [-0.08, 4.93, 15.13], [4.27, 3.31, 15.39], [4.48, 5.22, 15.59], [5.67, 0.79, 15.79], [2.63, 5.51, 16.05], [3.2, 1.5, 16.48], [1.28, 2.68, 16.69], [5.05, 5.09, 17.43], [1.01, 4.66, 17.55], [0.03, 1.3, 18.02], [2.03, 0.46, 18.14], [4.34, 1.95, 18.28], [0.14, 3.27, 19.14], [2.47, 4.75, 19.3], [4.46, 3.9, 19.38], [3.45, 0.56, 19.86], [5.84, 0.11, 19.97], [3.25, 2.53, 20.82], [1.31, 3.7, 20.9], [0.88, 6.02, 21.34], [5.19, 4.44, 21.68], [5.4, 6.31, 21.81], [0.08, 1.95, 21.93], [4.54, 0.25, 22.33], [4.2, 2.66, 22.85], [2.18, 3.77, 22.99], [0.64, 0.0, 23.58], [1.89, 5.8, 23.68], [0.96, 2.24, 24.0], [3.05, 1.52, 24.36], [5.42, 3.18, 24.78], [4.67, 0.94, 36.47], [6.05, 0.68, 34.44], [4.17, 5.97, 32.41], [4.67, 0.94, 30.38], [6.05, 0.68, 28.35], [4.17, 5.97, 26.33], [0.54, 1.74, 36.47], [1.91, 1.47, 34.44], [1.0, 0.42, 32.41], [0.54, 1.74, 30.38], [1.91, 1.47, 28.35], [1.0, 0.42, 26.33], [2.82, 2.53, 36.47], [4.2, 2.27, 34.44], [3.29, 1.21, 32.41], [2.82, 2.53, 30.38], [4.2, 2.27, 28.35], [3.29, 1.21, 26.33], [5.11, 3.32, 36.47], [0.07, 3.06, 34.44], [5.58, 2.0, 32.41], [5.11, 3.32, 30.38], [0.07, 3.06, 28.35], [5.58, 2.0, 26.33], [0.98, 4.12, 36.47], [2.35, 3.85, 34.44], [1.44, 2.79, 32.41], [0.98, 4.12, 30.38], [2.35, 3.85, 28.35], [1.44, 2.79, 26.33], [3.26, 4.91, 36.47], [4.64, 4.65, 34.44], [3.73, 3.59, 32.41], [3.26, 4.91, 30.38], [4.64, 4.65, 28.35], [3.73, 3.59, 26.33], [5.55, 5.7, 36.47], [0.51, 5.44, 34.44], [-0.4, 4.38, 32.41], [5.55, 5.7, 30.38], [0.51, 5.44, 28.35], [-0.4, 4.38, 26.33], [2.38, 0.15, 36.47], [2.79, 6.23, 34.44], [1.88, 5.17, 32.41], [2.38, 0.15, 30.38], [2.79, 6.23, 28.35], [1.88, 5.17, 26.33]], "relaxed_positions_A": [[4.35, 0.91, 6.73], [0.57, 2.7, 6.85], [2.61, 1.9, 7.12], [0.8, 4.57, 7.77], [3.01, 4.14, 7.6], [1.37, 0.31, 8.04], [5.76, 1.41, 8.19], [5.44, 3.82, 8.96], [3.28, 2.22, 9.28], [3.62, 4.14, 9.39], [3.79, 6.0, 9.56], [1.66, 4.47, 9.83], [2.2, 0.44, 10.27], [0.28, 1.54, 10.36], [4.1, 3.99, 11.24], [0.05, 3.51, 11.3], [5.48, 0.18, 11.77], [0.1, 5.68, 11.89], [3.37, 0.83, 12.04], [5.6, 2.14, 12.89], [1.49, 3.64, 13.04], [3.49, 2.79, 13.16], [1.55, 5.78, 13.63], [3.92, 5.35, 13.74], [2.24, 1.42, 14.48], [0.32, 2.59, 14.69], [-0.08, 4.93, 15.13], [4.27, 3.31, 15.39], [4.48, 5.22, 15.59], [5.67, 0.79, 15.79], [2.63, 5.51, 16.05], [3.2, 1.5, 16.48], [1.28, 2.68, 16.69], [5.05, 5.09, 17.43], [1.01, 4.66, 17.55], [0.03, 1.3, 18.02], [2.03, 0.46, 18.14], [4.34, 1.95, 18.28], [0.14, 3.27, 19.14], [2.47, 4.75, 19.27], [4.46, 3.91, 19.41], [3.47, 0.56, 19.88], [5.85, 0.12, 19.95], [3.24, 2.54, 20.8], [1.3, 3.71, 20.91], [0.88, 6.02, 21.31], [5.2, 4.44, 21.65], [5.41, 6.32, 21.8], [0.08, 1.96, 21.95], [4.54, 0.23, 22.28], [4.21, 2.67, 22.81], [2.16, 3.77, 22.99], [0.65, 0.0, 23.56], [1.89, 5.79, 23.69], [0.97, 2.25, 24.07], [3.03, 1.51, 24.24], [5.36, 3.17, 24.74], [4.68, 0.95, 36.47], [6.05, 0.69, 34.44], [4.18, 5.97, 32.41], [4.67, 0.95, 30.39], [6.03, 0.69, 28.37], [4.15, 5.99, 26.37], [0.54, 1.74, 36.47], [1.92, 1.48, 34.44], [1.01, 0.42, 32.41], [0.54, 1.73, 30.4], [1.92, 1.44, 28.42], [0.99, 0.37, 26.46], [2.83, 2.54, 36.47], [4.21, 2.27, 34.44], [3.3, 1.21, 32.41], [2.83, 2.52, 30.4], [4.18, 2.26, 28.33], [3.24, 1.2, 26.2], [5.12, 3.33, 36.47], [0.08, 3.07, 34.44], [5.59, 2.01, 32.41], [5.1, 3.32, 30.4], [0.05, 3.06, 28.42], [5.59, 1.98, 26.34], [0.98, 4.12, 36.47], [2.36, 3.86, 34.44], [1.45, 2.8, 32.41], [0.98, 4.11, 30.4], [2.4, 3.86, 28.42], [1.48, 2.8, 26.58], [3.27, 4.92, 36.47], [4.65, 4.65, 34.44], [3.74, 3.59, 32.41], [3.27, 4.92, 30.4], [4.65, 4.64, 28.35], [3.73, 3.61, 26.25], [5.56, 5.71, 36.47], [0.52, 5.44, 34.44], [-0.39, 4.39, 32.41], [5.55, 5.7, 30.39], [0.5, 5.4, 28.38], [-0.37, 4.37, 26.2], [2.39, 0.16, 36.47], [2.8, 6.24, 34.44], [1.89, 5.18, 32.41], [2.39, 0.14, 30.4], [2.8, 6.24, 28.36], [1.89, 5.15, 26.43]], "largest_force_eV_per_A": 0.069}, "run_times": ["structure search with the learned potential PET-MAD and D3 (105 atoms): 372 s on 16 vCPUs (AMD EPYC).", "r²SCAN+rVV10 potentials and edges of a bulk crystal in our DFT code (19 atoms): 6 s on 16 vCPUs (Intel Xeon).", "HSE06 band edges of a bulk crystal in our DFT code (19 atoms): 8 s on 60 vCPUs (AMD EPYC).", "r²SCAN+rVV10 relaxation of a slab in our DFT code, 9 runs (48 to 105 atoms): 70 to 4,060 s each on 16 vCPUs (AMD EPYC, Intel Xeon).", "r²SCAN+rVV10 single point of a slab in our DFT code, 3 runs (105 atoms): 424 to 1,130 s each on 60 vCPUs (Intel Xeon).", "r²SCAN+rVV10 single point of a slab in our DFT code, 4 runs (48 to 57 atoms): 53 to 270 s each on 16 vCPUs (AMD EPYC)."]}